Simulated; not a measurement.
{"series": "Selective deposition: Ru(EtCp)(dmpd) [(2,4-dimethylpentadienyl)(ethylcyclopentadienyl)ruthenium] on a layer of butanal on each surface", "what_changes": "the surface", "about": "These values are gathered from the members' own records, and the series may have further members that aren't given here. A pair of members is compared in the methods that have both. The methods disagree on it if two put it in opposite orders, each by more than any stated margin, and it's otherwise too close to tell if one is within that margin. Signs are counted likewise. A percentage is null where the mean size is within the margin. Agreement between methods doesn't show that they're right.", "quantities": [{"quantity": "the whole precursor's adsorption energy on the full layer, in eV", "methods_and_checks": ["Plane-wave PAW DFT on slabs in the DFT code. Learned potentials proposed the structures, r²SCAN+rVV10 converged them, and any other method is a single point on those. Energies have no zero-point terms. Each member has the fastest of its searched reactions, by transition-state theory at 250 °C and 10 Pa, so the sort can change along the series. A product can fall back until its by-product leaves, or until a further step uses it up, which is assumed to take a second. An H atom that splits off an arriving molecule on a metal is assumed not to return. The layer is one packing in a small periodic cell, on an ideal slab, and a missing molecule repeats in every cell. A real layer has a range of gaps, and boundaries and dirt, and can spread aside to make room. A co-reactant can also change it, as by hydrolysing a silane's remaining ligands. So these numbers don't say whether a real film grows. No barrier in a layer has been checked against a measurement. Forty cases on layers were searched again, from another seed and with twice the effort. In r²SCAN+rVV10, 76 bound states moved by 0.06 eV on average (5% of the binding), and three were lower by 0.2 to 0.9 eV. 126 reactions' tops moved by 0.15 eV (13% of their mean distance from the gas's level): 12 were lower by 0.2 to 1.3 eV, and 14 higher by 0.2 to 1.0. So the fastest rate at 250 °C moved over a hundredfold on 17 of 75 faces. Both searches share their potentials and their rules for sites, and can miss the same path. These are calculated steps on ideal slabs, and no forecast of whether or where a film grows, even where the methods agree. A rule that we built on such steps called 22 of 50 published cases of selective deposition rightly (44%), where always saying “no selectivity” gets 25."], "members": [{"member": "amorphous Si₃N₄ with 4.3 NH₂ and 4.3 NH per nm²", "r²SCAN+rVV10": -1.0, "rev-vdW-DF2": -0.86, "optB88-vdW": -1.21, "HSE06-D3(BJ)": -1.13}, {"member": "bare Ru(0001)", "r²SCAN+rVV10": -0.73, "rev-vdW-DF2": -0.6, "optB88-vdW": -0.86}]}, {"quantity": "the energy of the fastest reaction's top on the full layer, from the reactants, in eV", "methods_and_checks": ["Plane-wave PAW DFT on slabs in the DFT code. Learned potentials proposed the structures, r²SCAN+rVV10 converged them, and any other method is a single point on those. Energies have no zero-point terms. Each member has the fastest of its searched reactions, by transition-state theory at 250 °C and 10 Pa, so the sort can change along the series. A product can fall back until its by-product leaves, or until a further step uses it up, which is assumed to take a second. An H atom that splits off an arriving molecule on a metal is assumed not to return. The layer is one packing in a small periodic cell, on an ideal slab, and a missing molecule repeats in every cell. A real layer has a range of gaps, and boundaries and dirt, and can spread aside to make room. A co-reactant can also change it, as by hydrolysing a silane's remaining ligands. So these numbers don't say whether a real film grows. No barrier in a layer has been checked against a measurement. Forty cases on layers were searched again, from another seed and with twice the effort. In r²SCAN+rVV10, 76 bound states moved by 0.06 eV on average (5% of the binding), and three were lower by 0.2 to 0.9 eV. 126 reactions' tops moved by 0.15 eV (13% of their mean distance from the gas's level): 12 were lower by 0.2 to 1.3 eV, and 14 higher by 0.2 to 1.0. So the fastest rate at 250 °C moved over a hundredfold on 17 of 75 faces. Both searches share their potentials and their rules for sites, and can miss the same path. These are calculated steps on ideal slabs, and no forecast of whether or where a film grows, even where the methods agree. A rule that we built on such steps called 22 of 50 published cases of selective deposition rightly (44%), where always saying “no selectivity” gets 25."], "members": [{"member": "amorphous Si₃N₄ with 4.3 NH₂ and 4.3 NH per nm²", "note": "N–H* + Ru(EtCp)(dmpd) → N–Ru(EtCp)* + Hdmpd. Its top is a constrained structure, and no saddle.", "rev-vdW-DF2": 0.58, "optB88-vdW": 0.19, "HSE06-D3(BJ)": 0.59}, {"member": "bare Ru(0001)", "note": "Ru(EtCp)(dmpd) → C₁₄H₁₉Ru* + H*, by C–H scission.", "r²SCAN+rVV10": 0.65, "rev-vdW-DF2": 0.85, "optB88-vdW": 0.58}]}, {"quantity": "the whole precursor's adsorption energy on the layer with one molecule missing, in eV", "methods_and_checks": ["Plane-wave PAW DFT on slabs in the DFT code. Learned potentials proposed the structures, r²SCAN+rVV10 converged them, and any other method is a single point on those. Energies have no zero-point terms. Each member has the fastest of its searched reactions, by transition-state theory at 250 °C and 10 Pa, so the sort can change along the series. A product can fall back until its by-product leaves, or until a further step uses it up, which is assumed to take a second. An H atom that splits off an arriving molecule on a metal is assumed not to return. The layer is one packing in a small periodic cell, on an ideal slab, and a missing molecule repeats in every cell. A real layer has a range of gaps, and boundaries and dirt, and can spread aside to make room. A co-reactant can also change it, as by hydrolysing a silane's remaining ligands. So these numbers don't say whether a real film grows. No barrier in a layer has been checked against a measurement. Forty cases on layers were searched again, from another seed and with twice the effort. In r²SCAN+rVV10, 76 bound states moved by 0.06 eV on average (5% of the binding), and three were lower by 0.2 to 0.9 eV. 126 reactions' tops moved by 0.15 eV (13% of their mean distance from the gas's level): 12 were lower by 0.2 to 1.3 eV, and 14 higher by 0.2 to 1.0. So the fastest rate at 250 °C moved over a hundredfold on 17 of 75 faces. Both searches share their potentials and their rules for sites, and can miss the same path. These are calculated steps on ideal slabs, and no forecast of whether or where a film grows, even where the methods agree. A rule that we built on such steps called 22 of 50 published cases of selective deposition rightly (44%), where always saying “no selectivity” gets 25."], "members": [{"member": "bare Ru(0001)", "r²SCAN+rVV10": -0.75, "rev-vdW-DF2": -0.61, "optB88-vdW": -0.97}]}, {"quantity": "the energy of the fastest reaction's top on the layer with one molecule missing, from the reactants, in eV", "methods_and_checks": ["Plane-wave PAW DFT on slabs in the DFT code. Learned potentials proposed the structures, r²SCAN+rVV10 converged them, and any other method is a single point on those. Energies have no zero-point terms. Each member has the fastest of its searched reactions, by transition-state theory at 250 °C and 10 Pa, so the sort can change along the series. A product can fall back until its by-product leaves, or until a further step uses it up, which is assumed to take a second. An H atom that splits off an arriving molecule on a metal is assumed not to return. The layer is one packing in a small periodic cell, on an ideal slab, and a missing molecule repeats in every cell. A real layer has a range of gaps, and boundaries and dirt, and can spread aside to make room. A co-reactant can also change it, as by hydrolysing a silane's remaining ligands. So these numbers don't say whether a real film grows. No barrier in a layer has been checked against a measurement. Forty cases on layers were searched again, from another seed and with twice the effort. In r²SCAN+rVV10, 76 bound states moved by 0.06 eV on average (5% of the binding), and three were lower by 0.2 to 0.9 eV. 126 reactions' tops moved by 0.15 eV (13% of their mean distance from the gas's level): 12 were lower by 0.2 to 1.3 eV, and 14 higher by 0.2 to 1.0. So the fastest rate at 250 °C moved over a hundredfold on 17 of 75 faces. Both searches share their potentials and their rules for sites, and can miss the same path. These are calculated steps on ideal slabs, and no forecast of whether or where a film grows, even where the methods agree. A rule that we built on such steps called 22 of 50 published cases of selective deposition rightly (44%), where always saying “no selectivity” gets 25."], "members": [{"member": "bare Ru(0001)", "note": "Ru(EtCp)(dmpd) → C₁₄H₁₉Ru* + H*, by C–H scission.", "r²SCAN+rVV10": -0.17, "rev-vdW-DF2": 0.05, "optB88-vdW": -0.19}]}]}